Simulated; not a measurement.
{"formula": "TiTa3S6", "space_group": "P6_322", "property": "band gap", "method": {"name": "HSE06, without phonons or spin–orbit coupling", "program": "dft", "known_error": "In our tests on 44 magnetic insulators of 3d metals, HSE06 missed the measured gap, mostly an edge of absorption, by 0.7 eV on average, and was usually too wide."}, "notes": ["The least direct gap is taken within one spin.", "HSE06 can hold up moments and open a false gap in a compound that is really a metal, as many with one d electron or a mixed valence are.", "HSE06 with spin–orbit coupling isn't set up here for magnets.", "Spin–orbit coupling, which is left out, may change this gap.", "The remaining notes are on the crystal's structure and ground state.", "Without a U, r²SCAN can turn an insulating sulfide or selenide with moments into a metal, as r²SCAN did GaV₄S₈ in our tests, though most such metals had no gap in HSE06 either.", "r²SCAN can give a metal moments that are too large, or that the real one lacks, and can choose the wrong order."], "caution": "The crystal's structure or ground state is in some doubt; see the notes after the results.", "structure": {"cell": {"a": 5.756, "c": 12.579}, "sites": [["Ti", "2c", "1/3", "2/3", 0.25], ["Ta", "2a", 0, 0, 0], ["Ta", "4f", "1/3", "2/3", 0.5018], ["S", "12i", 0.0014, 0.3331, 0.125]], "relaxed_in": "r²SCAN", "starting_structure": "a guess, made by putting other elements into another crystal's structure, and relaxing or resizing it with learned potentials"}, "values": {"band_gap_eV": 0.08, "gap_type": "indirect", "valence_top_at": "Γ", "conduction_bottom_at": "M", "least_direct_gap_eV": 0.48, "least_direct_gap_at": "Γ", "band_gap_with_spin_orbit_eV": null, "sizes_of_the_largest_moments_within_atomic_spheres_μB": {"Ti": 0.82}}, "ground_state": {"method": "r²SCAN", "program": "dft", "energy_above_hull_meV_per_atom": 0, "band_gap_eV": 0.0, "band_gap_with_spin_orbit_eV": 0.0, "magnetic_order": "ferromagnetic", "kind_of_order_is_decided_in_this_method": false}, "notes_on_the_results": {"notes": ["Both edges belong to the majority spin.", "The remaining notes are on the crystal's structure and ground state.", "The magnetic order is undecided, since the lowest states are too close to rank with confidence."]}, "run_times": {"this_property": ["HSE06 single point with band energies, 2 runs (20 atoms, 75 k-points, spin-polarised): 2.6 min (bands at 7 k-points) and 3.0 min (bands at 5 k-points) on 16 vCPUs (AMD EPYC).", "HSE06 single point with band energies (20 atoms, 75 k-points, bands at 7 k-points, spin-polarised): 2.1 min on 32 vCPUs (AMD EPYC).", "PBEsol+U single point, 6 runs (20 atoms, 12 k-points, spin-polarised): 14 to 28 s each on 4 vCPUs (AMD EPYC), summing to 1.8 min.", "PBEsol+U search for the lowest filling of the orbitals (20 atoms, 12 k-points, spin-polarised, light settings): 2.5 min on 4 vCPUs (AMD EPYC).", "Together these used 2.9 vCPU-hours."]}}